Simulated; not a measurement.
{"formula": "SrLa2TeO7", "space_group": "P2_1/c", "property": "orbital make-up of the electronic states", "method": {"name": "r²SCAN, with Löwdin's projections of the states", "program": "our DFT code", "known_error": "In our tests on 61 crystals, our DFT code and VASP agreed within 0.05 eV on a centre and 1 point on a share nine times in ten, but another choice of orbitals often changes a share by 10 to 60% of itself, and typically moves a centre by 0.1 eV, or by 0.3 for an early metal's d and 0.7 for a metal's p."}, "notes": ["Our DFT code projects the states on free atoms' orbitals, made orthogonal by Löwdin's method, and our own script averages over energy, so counts and shares are approximate.", "A shell's centre is the mean energy of the middle 80% of its filled states, over all its element's atoms, and its marks are the means around their 10% and 90% points. Its count includes its share of the bonds, so a formally empty shell has one too.", "What a shell has below the lowest energy that is counted, as in the 2s bands of N, O and F, is left out, so its count can be short.", "Energies are from the valence-band top, and states are counted down to −12 eV, or −17 for Te 5s. A shell may have gaps between its marks, so its centre is a mean and needn't be a level. Weight in a distant band can pull a mark far out, and the centre too.", "The shares of the highest filled and the lowest empty state are means over any states that are degenerate with them. Those within 0.3 eV can differ, since a flatter band nearby can outweigh that state.", "The rest of the states lies in shells that aren't named, such as most elements' outer s, or in no orbital, as between the atoms. At the lowest empty state it is so large that the named shells are a poor description. Most metals' empty p shells aren't projected on, so their neighbours' counts and shares take in part of that weight.", "The empty d shell of Sr is projected on for the shares, and not for the counts.", "The d shells of Sr and La are wide enough to take in part of the neighbours' states, so their weight in the filled states can be too high.", "The f shell of La is empty in the free atom, so its count is mixed in from other states, and its weight in the filled states depends much on the projection.", "r²SCAN puts the empty f levels of La too low, so their share of the lowest empty states can be too high.", "These states are calculated without spin–orbit coupling, which would split Te 5p.", "The remaining notes are on the crystal's structure and ground state.", "The gap in r²SCAN is typically 20 to 30% too narrow, by our tests."], "values": {"filled_shells": {"La 5d": {"electrons_per_atom": 1.1, "centre_eV": -2.11, "lower_mark_eV": -4.4, "upper_mark_eV": -0.8}, "La 4f": {"electrons_per_atom": 0.2, "centre_eV": -1.19, "lower_mark_eV": -3.2, "upper_mark_eV": -0.3}, "Te 5s": {"electrons_per_atom": 0.7, "centre_eV": -8.71, "lower_mark_eV": -10.5, "upper_mark_eV": -8.6}, "Te 5p": {"electrons_per_atom": 1.2, "centre_eV": -4.85, "lower_mark_eV": -5.1, "upper_mark_eV": -4.5}, "O 2p": {"electrons_per_atom": 4.9, "centre_eV": -1.75, "lower_mark_eV": -4.4, "upper_mark_eV": -0.4}}, "shares_within_0.3_eV_of_the_valence_band_top_percent": {"O 2p": 92, "La 5d": 2, "La 4f": 2, "Sr 4d": 1, "the rest": 4}, "shares_within_0.3_eV_of_the_conduction_band_bottom_percent": {"O 2p": 29, "Te 5s": 22, "La 5d": 7, "La 4f": 7, "Sr 4d": 4, "Te 5p": 1, "the rest": 29}, "shares_of_the_highest_filled_state_percent": {"O 2p": 92, "La 5d": 2, "La 4f": 1, "the rest": 4}, "shares_of_the_lowest_empty_state_percent": {"O 2p": 25, "Te 5s": 20, "La 4f": 5, "La 5d": 5, "Sr 4d": 4, "Te 5p": 1, "the rest": 40}}, "structure": {"cell": {"a": 8.896, "b": 5.767, "c": 12.8, "beta": 105.25}, "sites": [["Sr", "4e", 0.0079, 0.0266, 0.3626], ["La", "4e", 0.298, 0.5191, 0.4203], ["La", "4e", 0.4319, 0.0084, 0.6303], ["Te", "4e", 0.2131, 0.0395, 0.1655], ["O", "4e", 0.002, 0.5387, 0.337], ["O", "4e", 0.1819, 0.2529, 0.5397], ["O", "4e", 0.1969, 0.7338, 0.5753], ["O", "4e", 0.2403, 0.1735, 0.7475], ["O", "4e", 0.2587, 0.6327, 0.8003], ["O", "4e", 0.435, 0.0455, 0.1778], ["O", "4e", 0.4929, 0.24, 0.4907]], "relaxed_in": "r²SCAN", "starting_structure": "a guess, made by putting other elements into another crystal's structure, and relaxing or resizing it with learned potentials"}, "ground_state": {"method": "r²SCAN", "program": "our DFT code", "energy_above_hull_meV_per_atom": 0, "magnetic_order": "none"}, "run_times": {"this_property": ["Our DFT code, r²SCAN single point with density of states, 2 runs (44 atoms, 45 k-points, 350-point k-mesh for the density of states): 2.9 to 3.0 min each on 16 vCPUs (AMD EPYC).", "Of these, the runs added for the analysis of the shells (methods run: r²SCAN) used 46 vCPU-minutes.", "Of these, the runs added for the analysis of the band edges (methods run: r²SCAN) used 47 vCPU-minutes.", "A calculation may also rest on runs that weren't added for it."]}}